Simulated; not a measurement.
{"material": "Cmcm ZrSi₂(001) on I4/mcm BaTe₂(100)", "family": "metals on semiconductors and insulators", "design": {"substrate": "BaTe2", "film": "ZrSi2", "fit": 1}, "method": "One abrupt interface between two stoichiometric slabs in vacuum, at 0 K, with the film strained to the substrate. Indices are on the axes of each space group's standard setting. Each crystal was relaxed beforehand in r²SCAN+rVV10 in VASP. The learned potential PET-MAD ranked its faces and endings, and with D3 chose the arrangement, and but for magnetic metals and some other magnets set the film's thinning and inner displacements and each slab's far face, which DFT holds as they are. r²SCAN+rVV10 in our DFT code (PAW, 480 eV, dipole correction) relaxed up to 6 Å on each side of the interface, and the same atoms of each slab alone, for up to three pairs of endings. The values are those of the pair with the highest work of separation less the cost of its two cuts, which is the potential's less what the bare slabs gain in DFT. Band edges are those of the unstrained bulk crystals in HSE06, plus any spin–orbit shift from r²SCAN in VASP, lined up by the atoms' potentials in each slab's middle, and followed to the interface along any field there.", "check_against_measurements": {"summary": "The barriers were compared with published measurements on 249 pairs, whatever face was measured and with a pair's two barriers related by its measured gap, and were 0.45 eV off for electrons and 0.53 for holes (root mean square), with the largest misses on wide gaps. Their differences between two substrates under one metal beat predicting none, though for electrons only narrowly without the gaps of over 5 eV, but those between two metals on one substrate didn't: they were 0.44 eV off against 0.38, though 70% of those measured at 0.2 eV or more had the right sign. The works were compared with those of 62 pairs, mostly from liquid drops on ceramics or glass and then raised by 28% (the median by which the solid metals' calculated surface energies exceed their liquids' measured surface tensions), and were 0.76 J/m² too high on average, most of all on nitrides, SiC and diamond, and their differences were worse than predicting none (1.04 against 0.54 J/m²). The dipole is unchecked. Where two metals' barriers were calculated to differ by 0.65 eV or more, the measured difference was typically a third of that, so a ranking of metals is the calculation's, and may not hold in real contacts. The 25 electron barriers that were calculated at 0.6 eV or less, with 1.5 eV or more for holes, were 0.5 eV too low on average. About a fifth of the library was added after this comparison: most of its magnets, ordered alloys and semimetals, every crystal of over 24 atoms, and those with Pr, Nd or a noble gas. Eleven electron barriers with those metals, seven of them Cr's, were then 0.77 eV off, or 0.43 without Cr on BN, which was 2.2 eV too low. Three more were stopped unfinished.", "properties": {"electron barrier": {"bar": "missed, with an error in a change of substrate of 0.63 eV, against a bar of 0.40 and 1.31 for predicting no change", "least_change_taken_as_resolved": "0.65 eV"}, "hole barrier": {"bar": "missed, with an error in a change of substrate of 0.80 eV, against a bar of 0.40 and 1.71 for predicting no change", "least_change_taken_as_resolved": "0.8 eV"}}, "failed": {"a barrier's change between two metals on one substrate": "an error of 0.44 eV, against a bar of 0.40 and 0.38 for predicting no change", "work of separation": "an error in a change of 1.04 J/m², against a bar of 0.45 and 0.54 for predicting no change"}}, "known_limit": "Against measurements of liquid metals on crystals with a gap, this method's works of separation did worse than predicting no change. They are those of ideal, clean faces, and can be many times the measured ones, above all on diamond, SiC and nitrides.", "warnings": ["Nothing tests how far the two crystals would react in time, or whether this interface could be grown. Other faces, endings or oxygen contents can give very different values."], "caution": "Some of these results are doubtful; see the notes after them.", "substrate": {"formula": "BaTe2", "space_group": "I4/mcm", "lattice_lengths_A": [7.206, 7.206, 8.941], "face": "(100)", "cells_in_the_ending": 1, "outer_planes_before_relaxing": "Te₂, Ba₂ at 1.0 Å, Te₂ at 2.0 Å", "on_the_relaxed_bare_face": "each element's outermost atom lies at a depth of 0.0 Å for Te and 1.1 Å for Ba", "hse06_gap_eV": 1.08, "r2scan_rvv10_gap_without_spin_orbit_coupling_eV": 0.75, "spin_orbit_coupling_included": true, "bare_ionisation_energy_eV": 4.41, "bare_electron_affinity_eV": 3.33}, "film": {"formula": "ZrSi2", "space_group": "Cmcm", "lattice_lengths_A": [3.682, 14.811, 3.664], "face": "(001)", "cells_in_the_ending": 1, "outer_planes_before_relaxing": "ZrSi₂, ZrSi₂ at 1.8 Å", "on_the_relaxed_bare_face": "each element's outermost atom lies at a depth of 0.0 Å for Si and 0.2 Å for Zr", "note": "The lattice lengths are the unstrained crystal's, and the bare levels the strained film's.", "bare_work_function_eV": 4.32}, "fit": "5 cells of ZrSi₂(001) on 2 of BaTe₂(100), with [5-10] along [011], in 128.9 Å² and 189 atoms; the film is strained by −2.7% and −2.9% in the plane and +1.8% along its normal", "values": {"electron_barrier_eV": 1.11, "hole_barrier_eV": -0.03, "work_of_separation_J_per_m2": 1.12, "shortest_distance_across_A": 2.69, "interface_dipole_eV": -0.12}, "standard_errors": {"electron_barrier_eV": 0.2, "hole_barrier_eV": 0.2, "interface_dipole_eV": 0.2}, "definitions": {"electron_barrier_eV": "The substrate's conduction edge less the Fermi level.", "hole_barrier_eV": "The Fermi level less the substrate's valence edge.", "work_of_separation_J_per_m2": "The energy to part the interface into two relaxed slabs, with the film still strained.", "shortest_distance_across_A": "The shortest distance between an atom of the substrate and one of the film.", "interface_dipole_eV": "How far joining raises the film's levels against the substrate's, from where a common vacuum level puts them.", "standard_errors": "Rough allowances for tied endings, a field in a slab, charge in r²SCAN's bands or a semimetal's gap on the k-mesh. They aren't statistical, and leave out the method's own error."}, "search": ["the learned potential PET-MAD, with D3's dispersion, relaxed 32 placings, and has a work of separation of 1.23 J/m² for this one", "BaTe₂ ends, before relaxing and in one cell of its face, in Te₂, Ba₂ at 1.0 Å, Te₂ at 2.0 Å", "ZrSi₂ ends, before relaxing and in one cell of its face, in ZrSi₂, ZrSi₂ at 1.8 Å"], "other_endings": [], "bonding": "shortest distance across 2.69 Å (Si–Te, the film's atom first); contacts within 1.17 times their covalent radii and 0.7 Å of both atoms' shortest: Si–Te 3.1 per nm² at 2.69–2.84 Å, Zr–Te 6.2 per nm² at 2.85–3.24 Å, Si–Ba 3.9 per nm² at 3.44–3.75 Å", "structure": {"cell_A": [[7.206, 8.941, 0.0], [-7.206, 8.941, 0.0], [0.0, 0.0, 50.4]], "symbols": "Te Te Ba Ba Te Te Te Te Ba Ba Te Te Te Te Ba Ba Te Te Te Te Ba Ba Te Te Te Te Ba Ba Te Te Te Te Ba Ba Te Te Te Te Ba Ba Te Te Te Te Ba Ba Te Te Te Te Ba Ba Te Te Te Te Ba Ba Te Te Te Te Ba Ba Te Te Te Te Ba Ba Te Te Te Te Ba Ba Te Te Te Te Ba Ba Te Te Zr Si Si Zr Si Si Zr Si Si Zr Si Si Zr Si Si Zr Si Si Zr Si Si Zr Si Si Zr Si Si Zr Si Si Zr Si Si Zr Si Si Zr Si Si Zr Si Si Zr Si Si Zr Si Si Zr Si Si Zr Si Si Zr Si Si Zr Si Si Zr Si Si Zr Si Si Zr Si Si Zr Si Si Zr Si Si Zr Si Si Zr Si Si Zr Si Si Zr Si Si Zr Si Si Zr Si Si Zr Si Si Zr Si Si Zr Si Si Zr Si Si", "substrate_atoms": 84, "positions_from_the_learned_potential_A": [[-2.49, 13.41, 6.6], [-4.72, 8.95, 6.6], [-0.0, 11.18, 7.75], [0.0, 15.65, 7.75], [2.7, 4.47, 8.51], [4.51, 8.94, 8.51], [-6.25, 8.94, 10.25], [-0.95, 13.42, 10.25], [3.6, 6.71, 11.22], [-3.6, 11.18, 11.22], [6.22, 8.94, 12.24], [0.99, 4.47, 12.24], [-2.62, 13.41, 13.87], [-4.59, 8.94, 13.87], [0.0, 2.24, 14.86], [-0.0, 6.71, 14.86], [2.62, 4.47, 15.84], [-2.62, 8.94, 15.84], [-6.22, 8.94, 17.47], [-0.99, 13.41, 17.47], [3.6, 6.71, 18.46], [-3.6, 11.18, 18.46], [-0.99, 8.94, 19.45], [0.99, 4.47, 19.45], [-2.62, 13.41, 21.07], [-4.59, 8.94, 21.07], [0.0, 2.24, 22.06], [0.0, 6.71, 22.06], [2.62, 4.47, 23.05], [-2.62, 8.94, 23.05], [-6.22, 8.94, 24.68], [-0.99, 13.41, 24.68], [3.66, 6.74, 25.69], [-3.6, 11.16, 25.66], [-1.07, 8.96, 26.58], [1.07, 4.42, 26.57], [-2.44, 13.47, 28.25], [-4.69, 8.95, 28.3], [-0.12, 11.07, 29.3], [0.06, 6.68, 28.94], [2.82, 5.34, 30.25], [-2.66, 7.95, 30.29], [-2.49, 4.47, 6.6], [2.49, 8.95, 6.6], [-0.0, 2.24, 7.75], [0.0, 6.71, 7.75], [2.7, 13.41, 8.51], [-2.7, 8.94, 8.51], [0.95, 8.94, 10.25], [-0.95, 4.48, 10.25], [-3.6, 6.71, 11.22], [3.6, 11.18, 11.22], [-0.99, 8.94, 12.24], [0.99, 13.41, 12.24], [-2.62, 4.47, 13.87], [2.62, 8.94, 13.87], [-0.0, 11.18, 14.86], [-0.0, 15.65, 14.86], [2.62, 13.41, 15.84], [4.59, 8.94, 15.84], [0.99, 8.94, 17.47], [-0.99, 4.47, 17.47], [-3.6, 6.71, 18.46], [3.6, 11.18, 18.46], [6.22, 8.94, 19.45], [0.99, 13.41, 19.45], [-2.62, 4.47, 21.07], [2.62, 8.94, 21.07], [-0.0, 11.18, 22.06], [-0.0, 15.65, 22.06], [2.62, 13.41, 23.05], [4.59, 8.94, 23.05], [0.99, 8.94, 24.68], [-0.99, 4.47, 24.68], [-3.66, 6.69, 25.7], [3.6, 11.17, 25.65], [6.24, 9.0, 26.69], [0.97, 13.36, 26.68], [-2.43, 4.34, 28.15], [2.45, 9.05, 28.17], [0.19, 2.34, 29.42], [0.05, 15.69, 29.35], [2.74, 13.06, 30.19], [4.59, 9.25, 30.19], [3.73, 11.15, 43.62], [-1.38, 11.16, 43.8], [1.64, 9.36, 43.55], [-0.48, 9.37, 41.83], [4.51, 9.37, 41.82], [1.66, 11.16, 41.85], [3.71, 11.16, 39.93], [-1.2, 11.16, 39.95], [1.61, 9.37, 39.92], [-0.47, 9.37, 38.09], [4.47, 9.37, 38.09], [1.64, 11.16, 38.09], [3.72, 11.15, 36.22], [-1.2, 11.16, 36.26], [1.62, 9.37, 36.27], [-0.46, 9.38, 34.41], [4.51, 9.35, 34.25], [1.69, 11.11, 34.3], [3.72, 11.16, 32.37], [-1.33, 11.17, 32.47], [1.55, 9.32, 32.55], [-3.47, 5.79, 43.62], [-1.38, 14.73, 43.8], [1.64, 12.94, 43.55], [-0.48, 12.94, 41.83], [-2.7, 4.0, 41.82], [1.66, 14.73, 41.85], [-3.5, 5.79, 39.93], [-1.2, 14.73, 39.95], [1.61, 12.94, 39.92], [-0.47, 12.95, 38.09], [-2.73, 4.0, 38.09], [1.64, 14.73, 38.09], [-3.49, 5.8, 36.23], [-1.24, 14.72, 36.25], [1.62, 12.94, 36.25], [-0.48, 12.95, 34.42], [-2.77, 4.01, 34.29], [1.68, 14.78, 34.31], [-3.49, 5.85, 32.4], [-1.31, 14.68, 32.45], [1.55, 12.95, 32.7], [-3.47, 9.37, 43.62], [5.83, 9.37, 43.8], [-5.57, 7.58, 43.55], [-0.48, 16.52, 41.83], [-2.7, 7.58, 41.82], [-5.55, 9.37, 41.85], [-3.5, 9.37, 39.93], [6.0, 9.37, 39.95], [-5.6, 7.58, 39.92], [-0.47, 16.52, 38.09], [-2.73, 7.58, 38.09], [-5.57, 9.37, 38.09], [-3.49, 9.36, 36.25], [5.96, 9.37, 36.22], [-5.59, 7.57, 36.28], [-0.49, 16.49, 34.42], [-2.68, 7.59, 34.3], [-5.57, 9.37, 34.36], [-3.49, 9.42, 32.57], [6.15, 9.33, 32.44], [-5.67, 7.64, 32.61], [-3.47, 12.94, 43.62], [-1.38, 4.0, 43.8], [1.64, 2.21, 43.55], [-0.48, 2.22, 41.83], [-2.7, 11.16, 41.82], [1.66, 4.0, 41.85], [-3.5, 12.94, 39.93], [-1.2, 4.0, 39.95], [1.61, 2.21, 39.92], [-0.47, 2.22, 38.09], [-2.73, 11.16, 38.09], [1.64, 4.01, 38.09], [-3.5, 12.95, 36.24], [-1.26, 4.0, 36.24], [1.61, 2.21, 36.27], [-0.51, 2.24, 34.4], [-2.69, 11.15, 34.41], [1.64, 3.98, 34.34], [-3.48, 12.89, 32.56], [-1.37, 4.03, 32.4], [1.57, 2.16, 32.65], [3.73, 7.58, 43.62], [-1.38, 7.58, 43.8], [1.64, 5.79, 43.55], [-0.48, 5.79, 41.83], [4.51, 5.79, 41.82], [1.66, 7.58, 41.85], [3.71, 7.58, 39.93], [-1.2, 7.58, 39.95], [1.61, 5.79, 39.92], [-0.47, 5.79, 38.09], [4.47, 5.79, 38.09], [1.64, 7.58, 38.09], [3.72, 7.59, 36.23], [-1.23, 7.59, 36.23], [1.61, 5.79, 36.25], [-0.5, 5.77, 34.42], [4.47, 5.79, 34.34], [1.69, 7.61, 34.33], [3.73, 7.5, 32.4], [-1.08, 7.58, 32.45], [1.51, 5.83, 32.68]], "relaxed_positions_A": [[-2.49, 13.41, 6.6], [-4.72, 8.95, 6.6], [-0.0, 11.18, 7.75], [0.0, 15.65, 7.75], [2.7, 4.47, 8.51], [4.51, 8.94, 8.51], [-6.25, 8.94, 10.25], [-0.95, 13.42, 10.25], [3.6, 6.71, 11.22], [-3.6, 11.18, 11.22], [6.22, 8.94, 12.24], [0.99, 4.47, 12.24], [-2.62, 13.41, 13.87], [-4.59, 8.94, 13.87], [0.0, 2.24, 14.86], [0.0, 6.71, 14.86], [2.62, 4.47, 15.84], [-2.62, 8.94, 15.84], [-6.22, 8.94, 17.47], [-0.99, 13.41, 17.47], [3.6, 6.71, 18.46], [-3.6, 11.18, 18.46], [-0.99, 8.94, 19.45], [0.99, 4.47, 19.45], [-2.62, 13.41, 21.07], [-4.59, 8.94, 21.07], [0.0, 2.24, 22.06], [0.0, 6.71, 22.06], [2.62, 4.47, 23.05], [-2.62, 8.94, 23.05], [-6.22, 8.94, 24.68], [-0.99, 13.41, 24.68], [3.66, 6.75, 25.68], [-3.6, 11.17, 25.64], [-1.07, 8.97, 26.58], [1.08, 4.41, 26.57], [-2.44, 13.47, 28.24], [-4.65, 8.98, 28.27], [-0.11, 11.05, 29.33], [0.07, 6.69, 28.93], [2.83, 5.36, 30.24], [-2.67, 7.95, 30.31], [-2.49, 4.47, 6.6], [2.49, 8.95, 6.6], [-0.0, 2.24, 7.75], [0.0, 6.71, 7.75], [2.7, 13.41, 8.51], [-2.7, 8.94, 8.51], [0.95, 8.94, 10.25], [-0.95, 4.48, 10.25], [-3.6, 6.71, 11.22], [3.6, 11.18, 11.22], [-0.99, 8.94, 12.24], [0.99, 13.41, 12.24], [-2.62, 4.47, 13.87], [2.62, 8.94, 13.87], [0.0, 11.18, 14.86], [0.0, 15.65, 14.86], [2.62, 13.41, 15.84], [4.59, 8.94, 15.84], [0.99, 8.94, 17.47], [-0.99, 4.47, 17.47], [-3.6, 6.71, 18.46], [3.6, 11.18, 18.46], [6.22, 8.94, 19.45], [0.99, 13.41, 19.45], [-2.62, 4.47, 21.07], [2.62, 8.94, 21.07], [0.0, 11.18, 22.06], [0.0, 15.65, 22.06], [2.62, 13.41, 23.05], [4.59, 8.94, 23.05], [0.99, 8.94, 24.68], [-0.99, 4.47, 24.68], [-3.66, 6.69, 25.69], [3.61, 11.17, 25.64], [6.24, 9.01, 26.69], [0.99, 13.35, 26.68], [-2.42, 4.34, 28.15], [2.49, 9.05, 28.16], [0.23, 2.37, 29.46], [0.08, 15.7, 29.34], [2.73, 13.06, 30.22], [4.62, 9.26, 30.24], [3.7, 11.15, 43.68], [-1.42, 11.15, 43.86], [1.6, 9.36, 43.61], [-0.51, 9.36, 41.89], [4.47, 9.36, 41.88], [1.62, 11.15, 41.91], [3.67, 11.15, 39.99], [-1.24, 11.15, 40.01], [1.57, 9.36, 39.98], [-0.5, 9.37, 38.15], [4.44, 9.36, 38.15], [1.6, 11.15, 38.15], [3.71, 11.15, 36.26], [-1.25, 11.15, 36.31], [1.59, 9.37, 36.3], [-0.53, 9.38, 34.44], [4.47, 9.36, 34.33], [1.63, 11.12, 34.35], [3.7, 11.16, 32.45], [-1.41, 11.16, 32.52], [1.55, 9.34, 32.62], [-3.51, 5.79, 43.68], [-1.42, 14.73, 43.86], [1.6, 12.94, 43.61], [-0.51, 12.94, 41.89], [-2.74, 4.0, 41.88], [1.62, 14.73, 41.91], [-3.53, 5.79, 39.99], [-1.24, 14.73, 40.01], [1.57, 12.94, 39.98], [-0.5, 12.94, 38.15], [-2.77, 4.0, 38.15], [1.6, 14.73, 38.15], [-3.5, 5.79, 36.27], [-1.27, 14.72, 36.3], [1.59, 12.94, 36.29], [-0.54, 12.93, 34.44], [-2.75, 4.0, 34.34], [1.62, 14.75, 34.37], [-3.52, 5.82, 32.47], [-1.3, 14.7, 32.48], [1.53, 12.94, 32.73], [-3.51, 9.36, 43.68], [5.79, 9.36, 43.86], [-5.61, 7.57, 43.61], [-0.51, 16.52, 41.89], [-2.74, 7.58, 41.88], [-5.59, 9.36, 41.91], [-3.53, 9.36, 39.99], [5.97, 9.37, 40.01], [-5.64, 7.57, 39.98], [-0.5, 16.52, 38.15], [-2.77, 7.58, 38.15], [-5.6, 9.37, 38.15], [-3.51, 9.36, 36.28], [5.93, 9.37, 36.28], [-5.62, 7.57, 36.31], [-0.53, 16.51, 34.47], [-2.73, 7.57, 34.37], [-5.61, 9.36, 34.42], [-3.53, 9.39, 32.61], [6.1, 9.33, 32.51], [-5.68, 7.62, 32.67], [-3.51, 12.94, 43.68], [-1.42, 4.0, 43.86], [1.6, 2.21, 43.61], [-0.51, 2.21, 41.89], [-2.74, 11.15, 41.88], [1.62, 4.0, 41.91], [-3.53, 12.94, 39.99], [-1.24, 4.0, 40.01], [1.57, 2.21, 39.98], [-0.5, 2.21, 38.15], [-2.77, 11.15, 38.15], [1.6, 4.0, 38.15], [-3.51, 12.95, 36.28], [-1.28, 4.0, 36.29], [1.58, 2.22, 36.31], [-0.55, 2.23, 34.43], [-2.74, 11.16, 34.45], [1.6, 4.0, 34.39], [-3.51, 12.92, 32.59], [-1.33, 4.04, 32.44], [1.59, 2.19, 32.7], [3.7, 7.57, 43.68], [-1.42, 7.58, 43.86], [1.6, 5.78, 43.61], [-0.51, 5.79, 41.89], [4.47, 5.79, 41.88], [1.62, 7.58, 41.91], [3.67, 7.58, 39.99], [-1.24, 7.58, 40.01], [1.57, 5.79, 39.98], [-0.5, 5.79, 38.15], [4.44, 5.79, 38.15], [1.6, 7.58, 38.15], [3.71, 7.58, 36.27], [-1.27, 7.58, 36.28], [1.58, 5.79, 36.3], [-0.54, 5.78, 34.45], [4.49, 5.79, 34.37], [1.63, 7.6, 34.38], [3.71, 7.53, 32.48], [-1.17, 7.58, 32.52], [1.52, 5.8, 32.72]], "largest_force_eV_per_A": 0.01}, "notes_on_the_results": {"warnings": ["The Fermi level has reached r²SCAN's own valence band, whose carriers hold it back, so the barriers are less sure. The edges are read just behind the relaxed atoms.", "A negative barrier's size isn't reliable, since the edges were corrected after the charge had settled, and the k-mesh misses the band's extremum. It means that there is little or no barrier, and that the other is about the gap."]}, "run_times": ["structure search with the learned potential PET-MAD and D3 (189 atoms): 281 s on 16 vCPUs (AMD EPYC).", "r²SCAN+rVV10 potentials and edges of a bulk crystal in our DFT code (6 atoms): 13 s on 16 vCPUs (Intel Xeon).", "HSE06 band edges of a bulk crystal in our DFT code (6 atoms): 25 s on 16 vCPUs (AMD EPYC).", "r²SCAN+rVV10 relaxation of a slab in our DFT code, 3 runs (84 to 189 atoms): 68 to 1,115 s each on 16 vCPUs (AMD EPYC).", "r²SCAN+rVV10 single point of a slab in our DFT code (189 atoms): 646 s on 60 vCPUs (Intel Xeon).", "r²SCAN+rVV10 single point of a slab in our DFT code, 2 runs (84 to 105 atoms): 57 to 261 s each on 16 vCPUs (AMD EPYC)."]}